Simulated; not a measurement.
{"material": "P2₁/m ZrS₃(001) on F-43m AlSb(110)", "family": "junctions of semiconductors and insulators", "design": {"substrate": "AlSb", "film": "ZrS3", "fit": 1}, "method": "One abrupt interface between two stoichiometric slabs in vacuum, at 0 K, with the film strained to the substrate. Indices are on the axes of each space group's standard setting. Each crystal was relaxed beforehand in r²SCAN+rVV10 in VASP. The learned potential PET-MAD ranked its faces and endings, and with D3 chose the arrangement, and but for magnetic metals and some other magnets set the film's thinning and inner displacements and each slab's far face, which DFT holds as they are. r²SCAN+rVV10 in our DFT code (PAW, 480 eV, dipole correction) relaxed up to 6 Å on each side of the interface, and the same atoms of each slab alone, for up to three pairs of endings. The values are those of the pair with the highest work of separation less the cost of its two cuts, which is the potential's less what the bare slabs gain in DFT. Band edges are those of the unstrained bulk crystals in HSE06, plus any spin–orbit shift from r²SCAN in VASP, lined up by the atoms' potentials in each slab's middle, and followed to the interface along any field there.", "check_against_measurements": {"summary": "The valence offsets were compared with published measurements on 103 pairs, whatever face was measured, and the conduction offsets on 40, many of them derived from measured gaps. They were 0.91 and 0.93 eV off (root mean square). Half of the valence offsets were within 0.38 eV, but 19 missed by over 1 eV, and the worst by 3.9 eV. Sorted afterwards, those with a face that is said to be made neutral by a partly filled plane, or with a warning of a field, did no better than predicting no change, and those with a gap of over 6 eV were about 1.2 eV off. The work and the dipole are unchecked. About a fifth of the library was added after this comparison: most of its magnets, ordered alloys and semimetals, every crystal of over 24 atoms, and those with Pr, Nd or a noble gas.", "properties": {"valence offset": {"bar": "missed, with a mean error in a change of 0.92 eV, against a bar of 0.35 and 1.76 for predicting no change", "least_change_taken_as_resolved": "0.95 eV"}, "conduction offset": {"bar": "missed, with a mean error in a change of 0.70 eV, against a bar of 0.35 and 1.42 for predicting no change", "least_change_taken_as_resolved": "0.95 eV"}}}, "known_limit": "Our DFT code often warns that a k-mesh, which is shifted off Γ, lacks the crystal's symmetry. For 107 bulk crystals with that warning, the HSE06 gaps were within 0.1 eV of VASP's. Its effect on the slabs is untested.", "warnings": ["Nothing tests how far the two crystals would react in time, or whether this interface could be grown. Other faces, endings or oxygen contents can give very different values."], "substrate": {"formula": "AlSb", "space_group": "F-43m", "lattice_lengths_A": [6.165, 6.165, 6.165], "face": "(110)", "cells_in_the_ending": 1, "outer_planes_before_relaxing": "AlSb, AlSb at 2.2 Å", "on_the_relaxed_bare_face": "each element's outermost atom lies at a depth of 0.0 Å for Sb and 0.8 Å for Al", "hse06_gap_eV": 1.55, "r2scan_rvv10_gap_without_spin_orbit_coupling_eV": 1.45, "spin_orbit_coupling_included": true, "bare_ionisation_energy_eV": 5.07, "bare_electron_affinity_eV": 3.51}, "film": {"formula": "ZrS3", "space_group": "P2_1/m", "lattice_lengths_A": [5.143, 3.637, 9.022], "face": "(001)", "cells_in_the_ending": 1, "outer_planes_before_relaxing": "S₂, Zr at 1.6 Å, S at 2.5 Å", "on_the_relaxed_bare_face": "each element's outermost atom lies at a depth of 0.0 Å for S and 1.6 Å for Zr", "note": "The lattice lengths are the unstrained crystal's, and the bare levels the strained film's.", "hse06_gap_eV": 1.97, "r2scan_rvv10_gap_without_spin_orbit_coupling_eV": 1.43, "spin_orbit_coupling_included": true, "bare_ionisation_energy_eV": 6.53, "bare_electron_affinity_eV": 4.56}, "fit": "3 cells of ZrS₃(001) on 2 of AlSb(110), with [1-10] along [001], in 53.8 Å² and 116 atoms; the film is strained by −2.1% and −2.1% in the plane and +1.6% along its normal", "values": {"valence_offset_eV": -0.64, "conduction_offset_eV": -0.23, "work_of_separation_J_per_m2": 0.4, "shortest_distance_across_A": 2.27, "interface_dipole_eV": 0.82, "alignment": "staggered (type II), with the lower conduction edge in ZrS₃ and the higher valence edge in AlSb"}, "standard_errors": {}, "definitions": {"valence_offset_eV": "The film's valence edge less the substrate's.", "conduction_offset_eV": "The film's conduction edge less the substrate's.", "work_of_separation_J_per_m2": "The energy to part the interface into two relaxed slabs, with the film still strained.", "shortest_distance_across_A": "The shortest distance between an atom of the substrate and one of the film.", "interface_dipole_eV": "How far joining raises the film's levels against the substrate's, from where a common vacuum level puts them."}, "search": ["the learned potential PET-MAD, with D3's dispersion, relaxed 32 placings, and has a work of separation of 0.49 J/m² for this one", "AlSb ends, before relaxing and in one cell of its face, in AlSb, AlSb at 2.2 Å", "ZrS₃ ends, before relaxing and in one cell of its face, in S₂, Zr at 1.6 Å, S at 2.5 Å"], "other_endings": [], "bonding": "shortest distance across 2.27 Å (S–Al, the film's atom first); contacts within 1.17 times their covalent radii and 0.7 Å of both atoms' shortest: S–Al 3.7 per nm² at 2.27 Å, S–Sb 3.7 per nm² at 2.55–2.80 Å", "structure": {"cell_A": [[0.0, 6.165, 0.0], [-8.719, 0.0, 0.0], [0.0, 0.0, 61.44]], "symbols": "Al Sb Al Sb Al Sb Al Sb Al Sb Al Sb Al Sb Al Sb Al Sb Al Sb Al Sb Al Sb Al Sb Al Sb Al Sb Al Sb Al Sb Al Sb Al Sb Al Sb Al Sb Al Sb S S Zr S S Zr S S S S Zr S S Zr S S S S Zr S S Zr S S S S Zr S S Zr S S S S Zr S S Zr S S S S Zr S S Zr S S S S Zr S S Zr S S S S Zr S S Zr S S S S Zr S S Zr S S", "substrate_atoms": 44, "positions_from_the_learned_potential_A": [[-4.37, 0.49, 7.37], [-2.18, 1.73, 6.56], [-2.18, 3.06, 8.89], [-4.36, 4.61, 9.03], [-4.36, 0.02, 11.19], [-2.18, 1.57, 11.14], [-2.18, 3.08, 13.34], [-4.36, 4.62, 13.34], [-4.36, 0.0, 15.52], [-2.18, 1.54, 15.52], [-2.18, 3.08, 17.7], [-4.36, 4.62, 17.7], [-4.36, 0.0, 19.88], [-2.18, 1.54, 19.88], [-2.18, 3.08, 22.06], [-4.36, 4.62, 22.06], [-4.37, 0.0, 24.21], [-2.18, 1.51, 24.23], [-2.19, 3.17, 26.27], [-4.39, 4.59, 26.38], [-4.31, 0.07, 28.4], [-2.14, 1.51, 28.31], [-0.01, 0.49, 7.37], [-6.54, 1.73, 6.56], [-6.54, 3.06, 8.89], [-8.72, 4.61, 9.03], [-0.0, 0.02, 11.19], [-6.54, 1.57, 11.14], [-6.54, 3.08, 13.34], [-8.72, 4.62, 13.34], [0.0, 0.0, 15.52], [-6.54, 1.54, 15.52], [-6.54, 3.08, 17.7], [0.0, 4.62, 17.7], [-8.72, 0.0, 19.88], [-6.54, 1.54, 19.88], [-6.54, 3.08, 22.06], [-8.72, 4.62, 22.06], [-8.71, 0.01, 24.21], [-6.54, 1.54, 24.25], [-6.58, 3.15, 26.35], [-0.02, 4.63, 26.39], [-8.7, 6.16, 28.52], [-6.56, 1.45, 28.37], [-6.62, 5.28, 54.88], [-8.34, 2.86, 54.86], [-1.67, 3.04, 53.27], [-0.22, 5.09, 52.34], [-0.22, 2.01, 51.38], [-7.48, 4.07, 50.46], [-0.82, 4.25, 48.87], [-8.35, 5.93, 48.85], [-0.16, 2.11, 45.79], [-7.68, 3.79, 45.77], [-1.01, 3.97, 44.18], [-8.28, 6.03, 43.26], [-8.28, 2.94, 42.29], [-6.83, 5.0, 41.37], [-0.16, 5.18, 39.78], [-1.88, 2.75, 39.76], [-8.22, 3.04, 36.7], [-7.02, 4.72, 36.68], [-0.36, 4.9, 35.1], [-1.79, 2.85, 34.13], [-7.61, 3.86, 33.21], [-0.37, 1.84, 32.22], [-8.53, 5.7, 30.77], [-1.05, 3.95, 30.73], [-0.81, 1.17, 54.88], [-2.53, 4.92, 54.86], [-4.58, 5.09, 53.27], [-3.12, 0.98, 52.34], [-3.12, 4.07, 51.38], [-1.67, 6.12, 50.46], [-3.73, 0.14, 48.87], [-2.54, 1.82, 48.85], [-3.06, 4.17, 45.79], [-1.86, 5.85, 45.77], [-3.92, 6.03, 44.18], [-2.47, 1.92, 43.26], [-2.47, 5.0, 42.29], [-1.01, 0.89, 41.37], [-3.07, 1.07, 39.78], [-4.78, 4.8, 39.76], [-2.4, 5.1, 36.7], [-1.21, 0.61, 36.68], [-3.26, 0.79, 35.1], [-4.71, 4.91, 34.12], [-1.82, 5.95, 33.21], [-3.22, 3.89, 32.26], [-2.53, 1.84, 30.79], [-4.11, 5.79, 30.66], [-3.72, 3.23, 54.88], [-5.43, 0.81, 54.86], [-7.48, 0.98, 53.27], [-6.03, 3.04, 52.34], [-6.03, 6.12, 51.38], [-4.58, 2.01, 50.46], [-6.63, 2.19, 48.87], [-5.44, 3.87, 48.85], [-5.97, 0.06, 45.79], [-4.77, 1.74, 45.77], [-6.83, 1.92, 44.18], [-5.37, 3.97, 43.26], [-5.37, 0.89, 42.29], [-3.92, 2.94, 41.37], [-5.97, 3.12, 39.78], [-7.69, 0.69, 39.76], [-5.31, 0.99, 36.7], [-4.11, 2.67, 36.68], [-6.17, 2.85, 35.1], [-7.65, 0.79, 34.12], [-4.7, 1.81, 33.2], [-6.21, 5.91, 32.27], [-5.34, 4.02, 30.67], [-6.83, 1.87, 30.84]], "relaxed_positions_A": [[-4.37, 0.49, 7.37], [-2.18, 1.73, 6.56], [-2.18, 3.06, 8.89], [-4.36, 4.61, 9.03], [-4.36, 0.02, 11.19], [-2.18, 1.57, 11.14], [-2.18, 3.08, 13.34], [-4.36, 4.62, 13.34], [-4.36, 0.0, 15.52], [-2.18, 1.54, 15.52], [-2.18, 3.08, 17.7], [-4.36, 4.62, 17.7], [-4.36, 0.0, 19.88], [-2.18, 1.54, 19.88], [-2.18, 3.08, 22.06], [-4.36, 4.62, 22.06], [-4.35, -0.01, 24.26], [-2.16, 1.52, 24.18], [-2.15, 3.12, 26.28], [-4.35, 4.59, 26.44], [-4.27, -0.04, 28.61], [-2.16, 1.43, 28.21], [-0.01, 0.49, 7.37], [-6.54, 1.73, 6.56], [-6.54, 3.06, 8.89], [-8.72, 4.61, 9.03], [-0.0, 0.02, 11.19], [-6.54, 1.57, 11.14], [-6.54, 3.08, 13.34], [-8.72, 4.62, 13.34], [0.0, 0.0, 15.52], [-6.54, 1.54, 15.52], [-6.54, 3.08, 17.7], [0.0, 4.62, 17.7], [-8.72, 0.0, 19.88], [-6.54, 1.54, 19.88], [-6.54, 3.08, 22.06], [-8.72, 4.62, 22.06], [-8.71, -0.02, 24.28], [-6.54, 1.52, 24.25], [-6.53, 3.13, 26.38], [0.02, 4.62, 26.5], [-8.73, 6.19, 28.66], [-6.5, 1.41, 28.42], [-6.65, 5.26, 55.0], [-8.37, 2.84, 54.98], [-1.7, 3.02, 53.4], [-0.25, 5.07, 52.46], [-0.25, 1.99, 51.51], [-7.51, 4.04, 50.58], [-0.85, 4.22, 48.99], [-8.38, 5.9, 48.97], [-0.18, 2.09, 45.91], [-7.71, 3.77, 45.89], [-1.04, 3.95, 44.31], [-8.31, 6.0, 43.38], [-8.31, 2.92, 42.41], [-6.85, 4.98, 41.49], [-0.19, 5.15, 39.91], [-1.91, 2.73, 39.89], [-8.25, 3.02, 36.82], [-7.05, 4.7, 36.8], [-0.38, 4.88, 35.22], [-1.83, 2.83, 34.31], [-7.65, 3.86, 33.32], [-0.39, 1.84, 32.38], [-8.44, 5.88, 30.9], [-1.25, 3.68, 30.78], [-0.84, 1.15, 55.0], [-2.56, 4.89, 54.98], [-4.61, 5.07, 53.4], [-3.15, 0.96, 52.46], [-3.15, 4.04, 51.51], [-1.7, 6.1, 50.58], [-3.76, 0.11, 48.99], [-2.56, 1.79, 48.97], [-3.09, 4.15, 45.91], [-1.89, 5.83, 45.89], [-3.95, 6.0, 44.31], [-2.49, 1.89, 43.38], [-2.5, 4.98, 42.41], [-1.04, 0.87, 41.49], [-3.1, 1.04, 39.91], [-4.81, 4.78, 39.89], [-2.43, 5.08, 36.82], [-1.23, 0.59, 36.8], [-3.29, 0.77, 35.22], [-4.77, 4.89, 34.25], [-1.84, 5.91, 33.34], [-3.29, 3.83, 32.39], [-2.45, 1.94, 30.95], [-4.03, 5.87, 30.85], [-3.75, 3.21, 55.0], [-5.46, 0.78, 54.98], [-7.51, 0.96, 53.4], [-6.06, 3.02, 52.46], [-6.06, 6.1, 51.51], [-4.61, 1.99, 50.58], [-6.66, 2.17, 48.99], [-5.47, 3.85, 48.97], [-6.0, 0.04, 45.91], [-4.8, 1.72, 45.89], [-6.86, 1.89, 44.31], [-5.4, 3.95, 43.38], [-5.4, 0.87, 42.41], [-3.95, 2.92, 41.49], [-6.0, 3.1, 39.91], [-7.72, 0.67, 39.89], [-5.34, 0.97, 36.82], [-4.14, 2.65, 36.8], [-6.2, 2.83, 35.22], [-7.62, 0.76, 34.25], [-4.74, 1.79, 33.33], [-6.21, 5.9, 32.32], [-5.48, 3.81, 30.8], [-6.76, 2.04, 30.87]], "largest_force_eV_per_A": 0.078}, "run_times": ["structure search with the learned potential PET-MAD and D3 (116 atoms): 148 s on 16 vCPUs (Intel Xeon).", "r²SCAN+rVV10 potentials and edges of a bulk crystal in our DFT code, 2 runs (2 to 8 atoms): 8 s each on 16 vCPUs (AMD EPYC).", "HSE06 band edges of a bulk crystal in our DFT code, 2 runs (2 to 8 atoms): 9 to 15 s each on 16 vCPUs (AMD EPYC).", "r²SCAN+rVV10 relaxation of a slab in our DFT code, 3 runs (44 to 116 atoms): 44 to 1,229 s each on 16 vCPUs (Intel Xeon).", "r²SCAN+rVV10 single point of a slab in our DFT code, 3 runs (44 to 116 atoms): 55 to 440 s each on 16 vCPUs (Intel Xeon)."]}